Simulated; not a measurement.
{"formula": "TiMoIr6", "space_group": "P-6m2", "property": "Bader charges", "method": {"name": "r²SCAN, with Bader's analysis of the density", "program": "our DFT code", "known_error": "In our tests on over 100 crystals, our DFT code's and VASP's mean charges of an element differed by 0.01 e in the median, and by about 0.3 e at most, in perchlorates, where our DFT code's match a calculation with all the electrons."}, "notes": ["A Bader charge is not an oxidation state: in a salt it's usually smaller, and in an alloy it also counts how the atoms share the space.", "Our own script averages the atoms' charges, and gives any maximum of the density on a bond between two like atoms of a non-metal or metalloid to those atoms.", "Electrons between the atoms, as in an electride, count as an atom's unless the density has a maximum there.", "The values leave out spin–orbit coupling."], "values": {"mean_charges_e": {"Ti": 1.63, "Mo": 1.21, "Ir": -0.47}, "mean_basin_volumes_Å3": {"Ti": 8.3, "Mo": 11.5, "Ir": 15.8}}, "structure": {"cell": {"a": 5.486, "c": 4.397}, "sites": [["Ti", "1a", 0, 0, 0], ["Mo", "1d", "1/3", "2/3", 0.5], ["Ir", "3j", 0.5, 0.5, 0], ["Ir", "3k", 0.831, 0.169, 0.5]], "relaxed_in": "r²SCAN", "starting_structure": "a guess, made by putting other elements into another crystal's structure, and relaxing or resizing it with learned potentials"}, "ground_state": {"method": "r²SCAN", "program": "our DFT code", "energy_above_hull_meV_per_atom": 0, "magnetic_order": "none"}, "run_times": {"this_property": ["Our DFT code, r²SCAN single point with Bader charges (8 atoms, 891 k-points): 20 s on 4 vCPUs (AMD EPYC)."]}}